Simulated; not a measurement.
{"formula": "V3Ru4Ge", "space_group": "R-3m", "property": "magnetic ground state among collinear orders", "method": {"name": "r²SCAN", "program": "dft", "known_error": "On metals of V to Ni other than oxides and halides in our tests, it told rightly whether a magnet has a net moment or is an antiferromagnet in 82 of 96, made strong magnets' net moments 14% too large on average, and gave moments to 13 of 22 that have no magnetic order. Its competing phases and elements may have used any of our builds. Put on one zero, their energies agreed within 0.13 meV per atom in nine of ten, but about one magnetic run in fifty ended in another state."}, "notes": ["The moments are spins alone, and a site's is that within a sphere whose radius is about 0.4 of its atom's shortest bond.", "A label such as V1 counts that element's sites, in the structure's order.", "The polarisation is averaged over about 0.1 eV.", "Moments that are too large can reverse the polarisation's sign, as they do in iron.", "In our tests r²SCAN made most magnetic metals' net moments too large, a few by over half. A weak moment can be several times too large, and even a large one may not be real."], "caution": "Some of these results are doubtful; see the notes after them.", "structure": {"cell": {"a": 4.212, "c": 20.867}, "sites": [["V", "3a", 0, 0, 0], ["V", "6c", 0, 0, 0.2531], ["Ru", "6c", 0, 0, 0.1257], ["Ru", "6c", 0, 0, 0.3773], ["Ge", "3b", 0, 0, 0.5]], "relaxed_in": "r²SCAN", "starting_structure": "a guess, made by putting other elements into another crystal's structure, and relaxing or resizing it with learned potentials"}, "values": {"magnetic_order": "ferromagnetic", "kind_of_order_is_decided_in_this_method": true, "net_moment_μB_per_formula_unit": 1.88, "magnetisation_T": 0.21, "site_moments_μB": {"V1": 0.97, "V2": 0.47, "Ru1": -0.09}, "spin_polarisation_at_fermi_level_percent": 56, "list_of_orders": [{"order": "parallel spins", "energy_meV_per_magnetic_atom": 0}, {"order": "spins opposed in none of the V1–V2 pairs at 2.95 Å, none of the V1–V1 pairs at 4.21 Å, all of the V2–V2 pairs at 4.35 Å and all of the V1–V1 pairs at 7.37 Å", "energy_meV_per_magnetic_atom": 19.7}, {"order": "spins opposed in 2/3 of the V1–V1 pairs at 4.21 Å and 2/3 at 7.37 Å (1.1 μB on only 1/3 of the V)", "energy_meV_per_magnetic_atom": 39}]}, "ground_state": {"method": "r²SCAN", "program": "dft", "energy_above_hull_meV_per_atom": 2}, "notes_on_the_results": {"notes": ["By their coarse meshes of k-points, the list's energies can be several meV off.", "This is the lowest state found from 11 collinear starts. The list's distances and energies, per magnetic atom, are from rougher runs with fewer k-points, on the structure relaxed from parallel spins. With the two compared states relaxed and with the full k-points, the best other state lies 14.4 meV per magnetic atom higher. The list leaves out further states, from +43 up. The atoms that count as magnetic here are 1/3 of the V."]}}